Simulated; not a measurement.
{"property": "wetting of a surface by a metal: the energies of its first pseudomorphic layers", "metal": "W", "substrate": "bare θ-TaN(0001), ending in Ta", "series": ["Whole layers on bare θ-TaN(0001), ending in Ta, by the metal", "Whole layers of W, by the substrate"], "slab": "The slab was cut from the bulk crystal, with 7 atomic layers, and Ta outermost on both sides. The lowest 3 are held at the bulk's places. Its cell has 7 atoms. θ-TaN has the structure of WC, and isn't the usual hexagonal phase, ε. Barrier films are mostly cubic or amorphous.", "method": "Plane-wave PAW DFT, with a dipole correction, a 16×16 k-mesh and 0.15 eV of Gaussian smearing, from which the energies are extrapolated to none. r²SCAN+rVV10 (cutoff 510 eV) chose the structures. PBEsol (510 eV), rev-vdW-DF2 (510 eV) and RPBE (510 eV) relaxed those again wherever they give a value, with no wider search. All are on r²SCAN+rVV10's lattice. In the DFT code each final energy had a search for lower electronic states with collinear spins, which doesn't try every magnetic order. There is no spin–orbit, zero-point or thermal term, and no vibrations were calculated. The free atom is in each method's lowest state, which needn't be the real atom's.", "search": "Each layer has one atom in the face's smallest cell. It was relaxed from several symmetric places on each of the lowest stacks so far. Each method then relaxed the best again from a shifted start with no symmetry, while the other places may be saddles. The face's smallest cell allows nothing with a longer period, such as a slightly denser or looser layer, a dislocation, a ripple, or an alloy or antiferromagnetic order within a layer, any of which could lie lower. The clean face is unreconstructed too, which favours wetting where the real one reconstructs.", "definitions": "A layer's energy is the best stack's with it less the best without it, for each atom, over the unstrained bulk metal. If the first is negative, a whole layer is lower than large islands on this bare surface, so the metal wets it in equilibrium. If it's positive, this pseudomorphic layer alone doesn't wet.", "known_errors": "This method missed our own mark against measurements. In r²SCAN+rVV10 the first layer's sign gave the observed growth in 29 of 35 pairs, and wrongly said 'wets' in 1 and 'does not wet' in 5, while guessing that metals alone are wetted gets 29. Most of the latter misses are cobalt's. Real growth needn't be in equilibrium, and no nitride or carbide was among those pairs. On twelve of their own faces, metals' layers, which should be zero, were within 0.04 eV of it (about 1% of their cohesive energies). The smallest cell can hold a layer that isn't stable. ", "doubts": ["Some of these results are doubtful; see the notes after them."], "layers'_energies_over_the_bulk_metal_eV": {"layer 1": {"r²SCAN+rVV10": 0.42, "PBEsol": 0.41, "rev-vdW-DF2": 0.35, "RPBE": 0.33}, "layer 2": {"r²SCAN+rVV10": 0.23, "PBEsol": 0.21, "rev-vdW-DF2": 0.23, "RPBE": 0.24}, "layer 3": {"r²SCAN+rVV10": 0.4, "PBEsol": 0.38, "rev-vdW-DF2": 0.35, "RPBE": 0.32}}, "agreement_on_the_sign": {"layer 1": "all 4 methods agree", "layer 2": "all 4 methods agree", "layer 3": "all 4 methods agree"}, "first_layer's_change_of_the_surface_energy_J_per_m2": {"r²SCAN+rVV10": 0.9, "PBEsol": 0.88, "rev-vdW-DF2": 0.76, "RPBE": 0.7}, "first_layer's_binding_against_free_atoms_eV": {"r²SCAN+rVV10": 7.93, "PBEsol": 8.74, "rev-vdW-DF2": 8.38, "RPBE": 7.33}, "free_atom's_unpaired_electrons": {"r²SCAN+rVV10": 6.0, "PBEsol": 6.0, "rev-vdW-DF2": 6.0, "RPBE": 6.0}, "bulk_metal_cohesive_energy_eV": {"r²SCAN+rVV10": 8.35, "PBEsol": 9.14, "rev-vdW-DF2": 8.73, "RPBE": 7.66}, "in_r²SCAN+rVV10": {"surface_cell_ang": [[2.537, -1.465], [0.0, 2.93]], "bulk_metal": "bcc, with a = 3.162 Å", "principal_strains_of_the_layers_percent": {"against its own bcc (110)": [13.5, -7.3], "against fcc (111) at the same volume per atom": [4.0, 4.0]}, "clean_slab": {"work_function_eV": 5.23}, "with 1 layer": {"neighbours_beneath_from_the_first_layer_up": ["2 Ta at 2.68 Å"], "top_layer's_other_places_over_this_one_eV": {"1 Ta at 2.63 Å and 2 Ta at 3.06 Å": 0.17, "3 Ta at 2.96 Å, and straight above N at a depth of 3.88 Å": 0.24, "1 Ta at 2.61 Å, and straight above Ta at a depth of 2.61 Å": 1.29}, "bader_charges_from_the_first_layer_up_e": [-0.3], "Hirshfeld_moments_from_the_first_layer_up_muB": [0.0], "top_layer's_d_band_centre_within_-10_to_8_eV_of_the_Fermi_level_eV": 0.27, "work_function_eV": 4.98, "atoms_ang": ["Ta 0.000 0.000 2.000", "N 0.846 1.465 3.440", "Ta 0.000 0.000 4.880", "N 0.846 1.465 6.324", "Ta -0.001 0.002 7.766", "N 0.845 1.467 9.189", "Ta 0.012 -0.021 10.660", "W 1.281 -2.218 12.909"]}, "with 2 layers": {"neighbours_beneath_from_the_first_layer_up": ["2 Ta at 2.75 Å", "2 W at 2.54 Å, and straight above Ta at a depth of 4.41 Å"], "bader_charges_from_the_first_layer_up_e": [-0.15, -0.05], "Hirshfeld_moments_from_the_first_layer_up_muB": [0.0, 0.0], "top_layer's_d_band_centre_within_-10_to_8_eV_of_the_Fermi_level_eV": 0.06, "work_function_eV": 4.68, "atoms_ang": ["Ta 0.000 0.000 2.000", "N 0.846 1.465 3.440", "Ta 0.000 0.000 4.880", "N 0.846 1.465 6.325", "Ta -0.002 0.002 7.766", "N 0.844 1.467 9.188", "Ta 0.006 -0.012 10.652", "W 1.254 -2.173 12.984", "W 2.519 -4.361 15.062"]}, "with 3 layers": {"neighbours_beneath_from_the_first_layer_up": ["2 Ta at 2.74 Å", "2 W at 2.67 Å, and straight above Ta at a depth of 4.55 Å", "2 W at 2.57 Å, and straight above W at a depth of 4.33 Å"], "bader_charges_from_the_first_layer_up_e": [-0.21, 0.04, -0.05], "Hirshfeld_moments_from_the_first_layer_up_muB": [0.0, 0.0, 0.0], "top_layer's_d_band_centre_within_-10_to_8_eV_of_the_Fermi_level_eV": 0.02, "work_function_eV": 4.68, "atoms_ang": ["Ta 0.000 0.000 2.000", "N 0.846 1.465 3.440", "Ta 0.000 0.000 4.880", "N 0.846 1.465 6.323", "Ta -0.002 0.003 7.766", "N 0.846 1.465 9.188", "Ta 0.005 -0.009 10.654", "W 1.257 -2.176 12.975", "W 2.520 -4.364 15.202", "W 3.786 -6.556 17.308"]}}, "notes_on_the_results": {"doubts": ["The clean slab is magnetic in r²SCAN+rVV10, which may be an artefact, and the energies there include whatever of that magnetism the metal quenches."]}, "run_times": ["r²SCAN+rVV10 relaxation of a clean slab (7 atoms): 147 s on 16 vCPUs (AMD EPYC).", "r²SCAN+rVV10 relaxation of whole layers, with the search for lower states, in the DFT code, 32 runs (8 to 10 atoms): 136 to 835 s each on 8 vCPUs (AMD EPYC, Intel Xeon).", "r²SCAN+rVV10 relaxation of whole layers from a shifted start, with no symmetry, in the DFT code, 3 runs (8 to 10 atoms): 171 to 318 s each on 8 vCPUs (AMD EPYC).", "PBEsol relaxation of a clean slab (7 atoms): 6 s on 16 vCPUs (AMD EPYC).", "PBEsol relaxation of whole layers, with the search for lower states, in the DFT code, 3 runs (8 to 10 atoms): 108 to 148 s each on 8 vCPUs (AMD EPYC).", "PBEsol relaxation of whole layers from a shifted start, with no symmetry, in the DFT code, 3 runs (8 to 10 atoms): 28 to 60 s each on 8 vCPUs (AMD EPYC).", "rev-vdW-DF2 relaxation of a clean slab (7 atoms): 6 s on 16 vCPUs (AMD EPYC).", "rev-vdW-DF2 relaxation of whole layers, with the search for lower states, in the DFT code, 3 runs (8 to 10 atoms): 125 to 143 s each on 8 vCPUs (AMD EPYC).", "rev-vdW-DF2 relaxation of whole layers from a shifted start, with no symmetry, in the DFT code, 3 runs (8 to 10 atoms): 43 to 53 s each on 8 vCPUs (AMD EPYC).", "RPBE relaxation of a clean slab (7 atoms): 6 s on 16 vCPUs (AMD EPYC).", "RPBE relaxation of whole layers, with the search for lower states, in the DFT code, 3 runs (8 to 10 atoms): 99 to 182 s each on 8 vCPUs (AMD EPYC).", "RPBE relaxation of whole layers from a shifted start, with no symmetry, in the DFT code, 3 runs (8 to 10 atoms): 32 to 61 s each on 8 vCPUs (AMD EPYC).", "r²SCAN+rVV10 single point of a clean slab, with the search for lower states, in the DFT code (7 atoms): 146 s on 16 vCPUs (AMD EPYC).", "r²SCAN+rVV10 states of a free atom in the DFT code (1 atoms): 32 s on 8 vCPUs (AMD EPYC).", "r²SCAN+rVV10 relaxation of a bulk metal in the DFT code (1 atoms): 8 s on 8 vCPUs (AMD EPYC).", "PBEsol single point of a clean slab, with the search for lower states, in the DFT code (7 atoms): 39 s on 16 vCPUs (AMD EPYC).", "PBEsol states of a free atom in the DFT code (1 atoms): 14 s on 8 vCPUs (AMD EPYC).", "PBEsol relaxation of a bulk metal in the DFT code (1 atoms): 8 s on 8 vCPUs (AMD EPYC).", "rev-vdW-DF2 single point of a clean slab, with the search for lower states, in the DFT code (7 atoms): 39 s on 16 vCPUs (AMD EPYC).", "rev-vdW-DF2 states of a free atom in the DFT code (1 atoms): 27 s on 8 vCPUs (AMD EPYC).", "rev-vdW-DF2 relaxation of a bulk metal in the DFT code (1 atoms): 9 s on 8 vCPUs (AMD EPYC).", "RPBE single point of a clean slab, with the search for lower states, in the DFT code (7 atoms): 40 s on 16 vCPUs (AMD EPYC).", "RPBE states of a free atom in the DFT code (1 atoms): 16 s on 8 vCPUs (AMD EPYC).", "RPBE relaxation of a bulk metal in the DFT code (1 atoms): 8 s on 8 vCPUs (AMD EPYC)."]}